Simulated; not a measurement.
{"material": "Fm-3m Cs₂TeBr₆(111) on P6₃/mmc BN(0001)", "family": "junctions of semiconductors and insulators", "design": {"substrate": "BN", "film": "Cs2TeBr6", "fit": 1}, "method": "One abrupt interface between two stoichiometric slabs in vacuum, at 0 K, with the film strained to the substrate. Indices are on the axes of each space group's standard setting. Each crystal was relaxed beforehand in r²SCAN+rVV10 in VASP. The learned potential PET-MAD ranked its faces and endings, and with D3 chose the arrangement, and but for magnetic metals and some other magnets set the film's thinning and inner displacements and each slab's far face, which DFT holds as they are. r²SCAN+rVV10 in our DFT code (PAW, 480 eV, dipole correction) relaxed up to 6 Å on each side of the interface, and the same atoms of each slab alone, for up to three pairs of endings. The values are those of the pair with the highest work of separation less the cost of its two cuts, which is the potential's less what the bare slabs gain in DFT. Band edges are those of the unstrained bulk crystals in HSE06, plus any spin–orbit shift from r²SCAN in VASP, lined up by the atoms' potentials in each slab's middle, and followed to the interface along any field there.", "check_against_measurements": {"summary": "The valence offsets were compared with published measurements on 103 pairs, whatever face was measured, and the conduction offsets on 40, many of them derived from measured gaps. They were 0.91 and 0.93 eV off (root mean square). Half of the valence offsets were within 0.38 eV, but 19 missed by over 1 eV, and the worst by 3.9 eV. Sorted afterwards, those with a face that is said to be made neutral by a partly filled plane, or with a warning of a field, did no better than predicting no change, and those with a gap of over 6 eV were about 1.2 eV off. The work and the dipole are unchecked. About a fifth of the library was added after this comparison: most of its magnets, ordered alloys and semimetals, every crystal of over 24 atoms, and those with Pr, Nd or a noble gas.", "properties": {"valence offset": {"bar": "missed, with a mean error in a change of 0.92 eV, against a bar of 0.35 and 1.76 for predicting no change", "least_change_taken_as_resolved": "0.95 eV"}, "conduction offset": {"bar": "missed, with a mean error in a change of 0.70 eV, against a bar of 0.35 and 1.42 for predicting no change", "least_change_taken_as_resolved": "0.95 eV"}}}, "known_limit": "Our DFT code often warns that a k-mesh, which is shifted off Γ, lacks the crystal's symmetry. For 107 bulk crystals with that warning, the HSE06 gaps were within 0.1 eV of VASP's. Its effect on the slabs is untested.", "warnings": ["Nothing tests how far the two crystals would react in time, or whether this interface could be grown. Other faces, endings or oxygen contents can give very different values."], "substrate": {"formula": "BN", "space_group": "P6_3/mmc", "lattice_lengths_A": [2.502, 2.502, 6.471], "face": "(0001)", "cells_in_the_ending": 1, "outer_planes_before_relaxing": "BN, BN at 3.2 Å", "on_the_relaxed_bare_face": "each element's outermost atom lies at a depth of 0.0 Å for B and 0.0 Å for N", "hse06_gap_eV": 5.52, "r2scan_rvv10_gap_without_spin_orbit_coupling_eV": 4.72, "spin_orbit_coupling_included": false, "bare_ionisation_energy_eV": 6.58, "bare_electron_affinity_eV": 1.07}, "film": {"formula": "Cs2TeBr6", "space_group": "Fm-3m", "lattice_lengths_A": [10.878, 10.878, 10.878], "face": "(111)", "cells_in_the_ending": 1, "outer_planes_before_relaxing": "CsBr₃, Te at 1.6 Å", "on_the_relaxed_bare_face": "each element's outermost atom lies at a depth of 0.0 Å for Br, 0.1 Å for Cs and 1.5 Å for Te", "note": "The lattice lengths are the unstrained crystal's, and the bare levels the strained film's.", "hse06_gap_eV": 2.44, "r2scan_rvv10_gap_without_spin_orbit_coupling_eV": 2.11, "spin_orbit_coupling_included": true, "bare_ionisation_energy_eV": 6.18, "bare_electron_affinity_eV": 3.74}, "fit": "1 cell of Cs₂TeBr₆(111) on 9 of BN(0001), with [1-10] along [11-20], in 48.8 Å² and 135 atoms; the film is strained by −2.4% and −2.4% in the plane and +1.6% along its normal", "values": {"valence_offset_eV": 0.56, "conduction_offset_eV": -2.52, "work_of_separation_J_per_m2": 0.28, "shortest_distance_across_A": 3.45, "interface_dipole_eV": 0.15, "alignment": "straddling (type I), with the lower conduction edge in Cs₂TeBr₆ and the higher valence edge in Cs₂TeBr₆"}, "standard_errors": {}, "definitions": {"valence_offset_eV": "The film's valence edge less the substrate's.", "conduction_offset_eV": "The film's conduction edge less the substrate's.", "work_of_separation_J_per_m2": "The energy to part the interface into two relaxed slabs, with the film still strained.", "shortest_distance_across_A": "The shortest distance between an atom of the substrate and one of the film.", "interface_dipole_eV": "How far joining raises the film's levels against the substrate's, from where a common vacuum level puts them."}, "search": ["the learned potential PET-MAD, with D3's dispersion, relaxed 32 placings, and has a work of separation of 0.29 J/m² for this one", "BN ends, before relaxing and in one cell of its face, in BN, BN at 3.2 Å", "Cs₂TeBr₆ ends, before relaxing and in one cell of its face, in CsBr₃, Te at 1.6 Å"], "other_endings": [], "bonding": "shortest distance across 3.45 Å (Br–N, the film's atom first); contacts within 1.17 times their covalent radii and 0.7 Å of both atoms' shortest: Cs–B 2.0 per nm² at 3.52 Å", "structure": {"cell_A": [[7.507, 0.0, 0.0], [-3.753, 6.501, 0.0], [0.0, 0.0, 50.4]], "symbols": "B N B N B N B N B N B N B N B N B N B N B N B N B N B N B N B N B N B N B N B N B N B N B N B N B N B N B N B N B N B N B N B N B N B N B N B N B N B N B N B N B N B N B N B N B N B N B N B N B N B N B N B N B N B N Cs Br Br Br Te Br Br Br Cs Cs Br Br Br Te Br Br Br Cs Cs Br Br Br Te Br Br Br Cs", "substrate_atoms": 108, "positions_from_the_learned_potential_A": [[0.02, 1.44, 7.23], [1.27, 0.72, 7.23], [1.24, 0.71, 10.55], [-0.01, 1.44, 10.55], [0.0, 1.44, 13.92], [1.25, 0.72, 13.92], [1.25, 0.72, 17.16], [0.0, 1.44, 17.16], [0.02, 1.44, 20.52], [1.27, 0.72, 20.52], [1.27, 0.71, 23.84], [0.02, 1.43, 23.85], [-1.23, 3.61, 7.23], [0.02, 2.89, 7.23], [-0.01, 2.88, 10.55], [-1.26, 3.6, 10.55], [-1.25, 3.61, 13.92], [0.0, 2.89, 13.92], [0.0, 2.89, 17.16], [-1.25, 3.61, 17.16], [-1.24, 3.61, 20.52], [0.02, 2.89, 20.52], [0.02, 2.88, 23.84], [-1.23, 3.6, 23.81], [-2.49, 5.78, 7.23], [-1.23, 5.06, 7.23], [-1.26, 5.05, 10.55], [-2.51, 5.77, 10.55], [-2.5, 5.78, 13.92], [-1.25, 5.06, 13.92], [-1.25, 5.06, 17.16], [-2.5, 5.78, 17.16], [-2.49, 5.78, 20.52], [-1.23, 5.05, 20.52], [-1.23, 5.04, 23.84], [-2.48, 5.77, 23.86], [2.52, 1.44, 7.23], [3.77, 0.72, 7.23], [3.74, 0.71, 10.55], [2.49, 1.44, 10.55], [2.5, 1.44, 13.92], [3.75, 0.72, 13.92], [3.75, 0.72, 17.16], [2.5, 1.44, 17.16], [2.52, 1.44, 20.52], [3.77, 0.72, 20.52], [3.78, 0.71, 23.84], [2.52, 1.43, 23.86], [1.27, 3.61, 7.23], [2.52, 2.89, 7.23], [2.49, 2.88, 10.55], [1.24, 3.6, 10.55], [1.25, 3.61, 13.92], [2.5, 2.89, 13.92], [2.5, 2.89, 17.16], [1.25, 3.61, 17.16], [1.27, 3.61, 20.52], [2.52, 2.89, 20.51], [2.52, 2.88, 23.83], [1.27, 3.6, 23.83], [0.02, 5.78, 7.23], [1.27, 5.06, 7.23], [1.24, 5.05, 10.55], [-0.01, 5.77, 10.55], [0.0, 5.78, 13.92], [1.25, 5.06, 13.92], [1.25, 5.06, 17.16], [0.0, 5.78, 17.16], [0.02, 5.78, 20.52], [1.27, 5.05, 20.52], [1.27, 5.04, 23.84], [0.02, 5.77, 23.85], [5.02, 1.44, 7.23], [6.27, 0.72, 7.23], [6.25, 0.71, 10.55], [4.99, 1.44, 10.55], [5.0, 1.44, 13.92], [6.26, 0.72, 13.92], [6.26, 0.72, 17.16], [5.0, 1.44, 17.16], [5.02, 1.44, 20.52], [6.27, 0.72, 20.52], [6.27, 0.71, 23.84], [5.02, 1.43, 23.81], [3.77, 3.61, 7.23], [5.02, 2.89, 7.23], [5.0, 2.88, 10.55], [3.74, 3.6, 10.55], [3.75, 3.61, 13.92], [5.0, 2.89, 13.92], [5.0, 2.89, 17.16], [3.75, 3.61, 17.16], [3.77, 3.61, 20.52], [5.02, 2.89, 20.51], [5.02, 2.88, 23.81], [3.77, 3.6, 23.8], [2.52, 5.78, 7.23], [3.77, 5.06, 7.23], [3.74, 5.05, 10.55], [2.49, 5.77, 10.55], [2.5, 5.78, 13.92], [3.75, 5.06, 13.92], [3.75, 5.06, 17.16], [2.5, 5.78, 17.16], [2.52, 5.78, 20.52], [3.77, 5.05, 20.52], [3.77, 5.04, 23.83], [2.52, 5.77, 23.83], [1.52, 4.9, 43.05], [3.42, 1.67, 43.16], [-0.4, 1.67, 43.15], [-2.24, 4.86, 43.17], [1.52, 0.56, 41.61], [3.38, 5.97, 39.99], [-0.35, 5.97, 39.99], [1.51, 2.74, 39.99], [5.27, 2.73, 39.92], [1.51, 0.56, 36.79], [-0.35, 3.83, 36.77], [3.37, 3.81, 36.77], [5.28, 0.54, 36.77], [5.27, 2.73, 35.18], [3.38, 1.62, 33.58], [-0.34, 1.64, 33.59], [-2.25, 4.91, 33.59], [1.52, 4.89, 33.57], [5.26, 2.74, 30.45], [3.39, 6.0, 30.35], [-0.38, 6.0, 30.36], [1.5, 2.73, 30.36], [1.5, 4.91, 28.74], [-0.43, 3.81, 27.2], [3.42, 3.81, 27.19], [5.24, 0.63, 27.2], [1.5, 0.58, 27.37]], "relaxed_positions_A": [[0.02, 1.44, 7.23], [1.27, 0.72, 7.23], [1.24, 0.71, 10.55], [-0.01, 1.44, 10.55], [0.0, 1.44, 13.92], [1.25, 0.72, 13.92], [1.25, 0.72, 17.16], [0.0, 1.44, 17.16], [0.02, 1.44, 20.5], [1.27, 0.72, 20.5], [1.27, 0.71, 23.82], [0.02, 1.43, 23.83], [-1.23, 3.61, 7.23], [0.02, 2.89, 7.23], [-0.01, 2.88, 10.55], [-1.26, 3.6, 10.55], [-1.25, 3.61, 13.92], [0.0, 2.89, 13.92], [0.0, 2.89, 17.16], [-1.25, 3.61, 17.16], [-1.24, 3.61, 20.5], [0.02, 2.89, 20.5], [0.02, 2.88, 23.82], [-1.23, 3.6, 23.79], [-2.49, 5.78, 7.23], [-1.23, 5.06, 7.23], [-1.26, 5.05, 10.55], [-2.51, 5.77, 10.55], [-2.5, 5.78, 13.92], [-1.25, 5.06, 13.92], [-1.25, 5.06, 17.16], [-2.5, 5.78, 17.16], [-2.49, 5.78, 20.5], [-1.24, 5.05, 20.5], [-1.23, 5.04, 23.82], [-2.48, 5.77, 23.84], [2.52, 1.44, 7.23], [3.77, 0.72, 7.23], [3.74, 0.71, 10.55], [2.49, 1.44, 10.55], [2.5, 1.44, 13.92], [3.75, 0.72, 13.92], [3.75, 0.72, 17.16], [2.5, 1.44, 17.16], [2.52, 1.44, 20.5], [3.77, 0.72, 20.5], [3.77, 0.71, 23.82], [2.52, 1.43, 23.84], [1.27, 3.61, 7.23], [2.52, 2.89, 7.23], [2.49, 2.88, 10.55], [1.24, 3.6, 10.55], [1.25, 3.61, 13.92], [2.5, 2.89, 13.92], [2.5, 2.89, 17.16], [1.25, 3.61, 17.16], [1.27, 3.61, 20.5], [2.52, 2.89, 20.5], [2.52, 2.88, 23.81], [1.27, 3.6, 23.81], [0.02, 5.78, 7.23], [1.27, 5.06, 7.23], [1.24, 5.05, 10.55], [-0.01, 5.77, 10.55], [0.0, 5.78, 13.92], [1.25, 5.06, 13.92], [1.25, 5.06, 17.16], [0.0, 5.78, 17.16], [0.02, 5.78, 20.5], [1.27, 5.05, 20.5], [1.27, 5.05, 23.82], [0.02, 5.77, 23.83], [5.02, 1.44, 7.23], [6.27, 0.72, 7.23], [6.25, 0.71, 10.55], [4.99, 1.44, 10.55], [5.0, 1.44, 13.92], [6.26, 0.72, 13.92], [6.26, 0.72, 17.16], [5.0, 1.44, 17.16], [5.02, 1.44, 20.5], [6.27, 0.72, 20.5], [6.27, 0.71, 23.82], [5.02, 1.44, 23.79], [3.77, 3.61, 7.23], [5.02, 2.89, 7.23], [5.0, 2.88, 10.55], [3.74, 3.6, 10.55], [3.75, 3.61, 13.92], [5.0, 2.89, 13.92], [5.0, 2.89, 17.16], [3.75, 3.61, 17.16], [3.77, 3.61, 20.5], [5.02, 2.89, 20.5], [5.02, 2.88, 23.79], [3.77, 3.6, 23.77], [2.52, 5.78, 7.23], [3.77, 5.06, 7.23], [3.74, 5.05, 10.55], [2.49, 5.77, 10.55], [2.5, 5.78, 13.92], [3.75, 5.06, 13.92], [3.75, 5.06, 17.16], [2.5, 5.78, 17.16], [2.52, 5.78, 20.5], [3.77, 5.05, 20.5], [3.77, 5.04, 23.81], [2.52, 5.77, 23.81], [1.51, 4.91, 43.02], [3.42, 1.68, 43.13], [-0.41, 1.68, 43.12], [-2.25, 4.87, 43.14], [1.51, 0.57, 41.57], [3.37, 5.98, 39.96], [-0.36, 5.98, 39.96], [1.5, 2.75, 39.96], [5.26, 2.74, 39.89], [1.51, 0.57, 36.75], [-0.36, 3.84, 36.74], [3.36, 3.82, 36.74], [5.27, 0.55, 36.74], [5.26, 2.74, 35.15], [3.37, 1.63, 33.55], [-0.35, 1.65, 33.55], [-2.25, 4.92, 33.55], [1.51, 4.9, 33.54], [5.26, 2.74, 30.4], [3.4, 6.0, 30.37], [-0.39, 6.0, 30.38], [1.51, 2.72, 30.37], [1.5, 4.91, 28.76], [-0.42, 3.81, 27.21], [3.41, 3.81, 27.2], [5.25, 0.62, 27.21], [1.5, 0.57, 27.32]], "largest_force_eV_per_A": 0.029}, "run_times": ["structure search with the learned potential PET-MAD and D3 (135 atoms): 660 s on 16 vCPUs (AMD EPYC).", "r²SCAN+rVV10 potentials and edges of a bulk crystal in our DFT code, 2 runs (4 to 9 atoms): 3 to 5 s each on 16 vCPUs (AMD EPYC).", "HSE06 band edges of a bulk crystal in our DFT code, 2 runs (4 to 9 atoms): 4 to 14 s each on 16 vCPUs (AMD EPYC).", "r²SCAN+rVV10 relaxation of a slab in our DFT code, 3 runs (27 to 135 atoms): 56 to 194 s each on 16 vCPUs (Intel Xeon).", "r²SCAN+rVV10 single point of a slab in our DFT code, 3 runs (27 to 135 atoms): 42 to 112 s each on 16 vCPUs (Intel Xeon)."]}